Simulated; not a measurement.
{"property": "nucleation of a metal on a surface: a small cluster, flat against heaped", "metal": "Re", "atoms": 6, "substrate": "monolayer 1T-PtSe₂", "series": ["Re clusters on monolayer 1T-PtSe₂, by the number of atoms", "Clusters of 6 atoms on monolayer 1T-PtSe₂, by the metal", "Clusters of 6 Re atoms, by the substrate"], "slab": "It's one free-standing layer. Its cell has 48 atoms.", "method": "Plane-wave PAW DFT, with a dipole correction, a 2×2 k-mesh and 0.03 eV of Gaussian smearing, from which the energies are extrapolated to none. r²SCAN+rVV10 (cutoff 570 eV) chose the structures. PBEsol (420 eV) and rev-vdW-DF2 (420 eV) relaxed those again wherever they give a value, with no wider search. Each of these has its own lattice constant. HSE06+D3(BJ) (420 eV) gives single points on r²SCAN+rVV10's structures. In the DFT code each final energy had a search for lower electronic states with collinear spins, which doesn't try every magnetic order. There is no spin–orbit, zero-point or thermal term, and no vibrations were calculated. The free atom is in each method's lowest state, which needn't be the real atom's.", "search": "The learned potentials PET-MAD-S v1.6.0 and PET-OMat-S v1.0.0 (with D3) and a third one relaxed 490 random, grown and altered starts, and any that split or came within 4.3 Å of its periodic image was dropped. r²SCAN+rVV10 at 450 eV on a 1×1 k-mesh shifted off Γ began to relax 28 of their low structures, and went on with 6, of which 3 had the full settings. A potential also chose some of the relaxations' steps, but every structure here ends on DFT's own forces (at most 0.06 eV/Å, or 0.08 in the other relaxed methods).", "definitions": "A cluster is heaped if an atom sits on top of others, or stands over 1.2 Å above one and clearly further from the slab, so an upright one counts. Any other is called flat, and can be tilted, puckered or even three-dimensional. Either may be a saddle. One under which a bond of the slab has parted counts apart, as reacted. Reactions, alloying and defects weren't searched for. But for their difference, the energies are of the lower of flat and heaped, and a positive binding is a gain.", "known_errors": "This method missed our own marks against measurements. In r²SCAN+rVV10, dimers' binding on metals had a median error of 47% (0.09 eV; always guessing the measured median gives 34%), too strong in 6 of 14, with the right sign in 10 of 11 changes over 0.1 eV. Lone atoms' binding, nearly all on metals, had a median error of 26% (0.53 eV; always guessing the measured median gives 15%), too strong in 21 of 26, with the right sign in 48 of 62 changes over 0.1 eV. Whether the flat cluster of six is the lower gave the observed wetting in 50 of 59 pairs, and wrongly said 'wets' in 9 and 'does not wet' in 0, while guessing that metals alone are wetted gets 50. No nitride, silica or passivated face was among these. A search of twice the effort from another seed, on 25 random pairs of this sort, ended over 0.1 eV lower for 8 of 129 structures and as much higher for 1 (by at most 1.2 eV, or 11% of that one's binding against free atoms). It found 6 forms that the first hadn't, and missed 3. With a denser mesh (and a metal one layer thicker) or a wider sheet, the binding per atom of 12 clusters of four against free atoms moved by at most 0.09 eV (2%). Heaped less flat moved by at most 0.11 eV (10% of its mean size), but for one case whose new search missed the lowest heap, by 2.0 eV.", "doubts": ["Some of these results are doubtful; see the notes after them."], "energies_eV": {"heaped less flat, for the whole cluster (positive if flat is lower)": {"r²SCAN+rVV10": -3.44, "PBEsol": -3.94, "rev-vdW-DF2": -3.42, "HSE06+D3(BJ)": -3.7}, "binding per atom, against lone adatoms": {"r²SCAN+rVV10": 2.86, "PBEsol": 2.98, "rev-vdW-DF2": 2.87, "HSE06+D3(BJ)": 2.9}, "binding of the last atom, against a lone adatom": {"r²SCAN+rVV10": 5.27, "PBEsol": 5.26, "rev-vdW-DF2": 5.08}, "energy per atom over the bulk metal": {"r²SCAN+rVV10": 2.91, "PBEsol": 2.79, "rev-vdW-DF2": 2.71}, "binding per atom, against free atoms": {"r²SCAN+rVV10": 5.05, "PBEsol": 6.0, "rev-vdW-DF2": 5.38, "HSE06+D3(BJ)": 4.7}, "binding against two clusters, of 3 and 3 atoms": {"r²SCAN+rVV10": 6.7, "PBEsol": 6.59}}, "agreement_on_the_sign": {"heaped less flat, for the whole cluster (positive if flat is lower)": "all 4 methods agree", "binding per atom, against lone adatoms": "all 4 methods agree"}, "reacted_over_the_lowest_intact_in_r²SCAN+rVV10_eV": -8.36, "structures_in_r²SCAN+rVV10": {"surface_cell_ang": [[14.74, 0.0], [7.37, 12.76]], "flat": {"shape": "planar", "raised_atoms": 0, "distances_between_neighbours_ang": [2.25, 2.26, 2.35, 2.36, 2.37, 2.45, 2.47, 2.8, 2.8], "each_atom's_nearest_in_the_slab_ang": ["Se 2.40", "Se 2.48", "Se 2.42", "Se 2.44", "Se 2.43", "Se 2.52"], "heights_over_the_clean_slab's_highest_atom_but_H_ang": [2.19, 2.19, 1.98, 2.09, 2.23, 2.17], "largest_move_of_a_slab_atom_but_H_ang": 0.44, "bader_charge_e": 1.15, "atoms'_Hirshfeld_moments_muB": [0.6, -0.4, 0.0, 0.6, 1.0, 0.7], "moment_of_the_cell_muB": 2.5, "work_function_eV": 4.59, "binding_within_the_cluster_lifted_off_and_frozen_eV": 19.91, "binding_of_that_frozen_cluster_to_the_slab_eV": 6.97, "distance_to_its_periodic_image_ang": 9.6, "atoms_from_its_middle_ang": ["Re -1.61 -1.89 0.05", "Re -2.64 0.11 0.05", "Re -0.33 0.59 -0.16", "Re 0.83 -1.46 -0.05", "Re 2.46 0.36 0.09", "Re 1.29 2.29 0.03"], "nearest_slab_atoms_ang": ["Se -2.12 -2.68 -2.17", "Se -0.28 0.52 -2.58", "Se 3.42 0.48 -2.14", "Se 1.54 -2.58 -2.09", "Se -3.85 0.48 -2.09", "Se 1.52 3.62 -2.10"]}, "heaped": {"shape": "three-dimensional", "raised_atoms": 3, "distances_between_neighbours_ang": [2.41, 2.42, 2.42, 2.42, 2.42, 2.42, 2.42, 2.42, 2.43, 2.6, 2.64, 2.64], "each_atom's_nearest_in_the_slab_ang": ["Se 2.57, Se 2.72, Se 2.72, Pt 2.95", "Se 3.93", "Se 2.54, Se 2.60, Se 2.60, Pt 2.80", "Se 2.54, Se 2.59, Se 2.61, Pt 2.80", "Se 3.93", "Se 3.23"], "heights_over_the_clean_slab's_highest_atom_but_H_ang": [0.99, 2.82, 0.76, 0.76, 2.82, 2.62], "largest_move_of_a_slab_atom_but_H_ang": 1.24, "bader_charge_e": 1.76, "atoms'_Hirshfeld_moments_muB": [0.0, 0.0, 0.0, 0.0, 0.0, 0.0], "moment_of_the_cell_muB": 0.0, "highest_filled_and_lowest_empty_level_on_the_mesh_from_the_vacuum_eV": [-4.13, -3.78], "binding_within_the_cluster_lifted_off_and_frozen_eV": 23.18, "binding_of_that_frozen_cluster_to_the_slab_eV": 7.13, "distance_to_its_periodic_image_ang": 12.1, "atoms_from_its_middle_ang": ["Re 1.40 -0.81 -0.81", "Re -0.08 -1.34 1.03", "Re -1.23 -0.80 -1.03", "Re 0.08 1.46 -1.04", "Re 1.12 0.75 1.02", "Re -1.29 0.75 0.83"], "nearest_slab_atoms_ang": ["Se -1.81 3.14 -1.28", "Se -3.63 0.00 -1.28", "Se 0.31 -0.18 -3.04", "Se -1.57 -3.13 -2.15", "Se 1.92 2.92 -2.15", "Se 2.07 -3.25 -1.80", "Se 3.85 -0.16 -1.80", "Pt 0.19 2.08 -3.76", "Pt -1.71 -1.20 -3.76", "Pt 2.36 -1.36 -3.54"]}, "reacted": {"shape": "three-dimensional", "distances_between_neighbours_ang": [2.49, 2.5, 2.51, 2.52, 2.52, 2.54, 2.57, 2.57, 2.59, 2.62, 2.67, 2.83], "each_atom's_nearest_in_the_slab_ang": ["Se 2.54, Se 2.55, Pt 2.62, Pt 2.64, Pt 2.76", "Se 2.45, Se 2.51, Se 2.64, Pt 2.65", "Se 2.57, Se 2.57, Se 2.59, Pt 2.67, Pt 2.69, Pt 2.79", "Se 2.43, Se 2.52, Pt 2.74", "Se 2.47, Se 2.64, Pt 2.64", "Se 2.45, Se 2.49, Se 2.54"], "heights_over_the_clean_slab's_highest_atom_but_H_ang": [0.1, 0.43, -1.48, 0.29, 0.81, 2.12], "slab_bonds_parted": {"Pt–Se": 13}, "largest_move_of_a_slab_atom_but_H_ang": 3.11, "bader_charge_e": 3.52, "atoms'_Hirshfeld_moments_muB": [0.0, 0.1, 0.0, 0.0, 0.5, 0.0], "moment_of_the_cell_muB": 1.0, "work_function_eV": 4.89, "distance_to_its_periodic_image_ang": 11.1, "atoms_from_its_middle_ang": ["Re -1.54 0.91 -0.28", "Re 0.91 1.59 0.06", "Re 0.18 -0.04 -1.86", "Re -0.82 -1.57 -0.09", "Re 1.56 -0.97 0.43", "Re -0.29 0.07 1.74"], "nearest_slab_atoms_ang": ["Se -1.38 -3.93 -0.07", "Se 2.05 0.63 2.24", "Se 2.73 3.24 -0.12", "Se -2.64 -0.66 1.40", "Se -0.87 2.54 1.55", "Se 2.34 0.78 -2.98", "Se -1.20 0.85 -3.83", "Se 0.56 -2.32 -3.02", "Pt -0.45 2.56 -2.01", "Se 2.37 -3.38 -0.26", "Pt 2.59 -1.44 -1.95", "Pt -2.40 -0.73 -2.16", "Pt -3.05 1.87 -2.39", "Se 4.26 -0.35 -0.38"]}}, "states_in_HSE06+D3(BJ)": {"flat": {"moment_of_the_cell_muB": 2.0, "highest_filled_and_lowest_empty_level_on_the_mesh_from_the_vacuum_eV": [-4.59, -4.43]}, "heaped": {"moment_of_the_cell_muB": 0.0, "highest_filled_and_lowest_empty_level_on_the_mesh_from_the_vacuum_eV": [-4.19, -3.69]}, "clean slab": {"band_edges_from_the_vacuum_on_a_3x3_mesh_through_Gamma_eV": [-6.08, -4.12]}, "D3's_part_of_heaped_less_flat_which_can_jump_with_coordination_eV": 0.42}, "lone_adatom": {"binding_against_the_free_atom_eV": {"r²SCAN+rVV10": 2.19, "PBEsol": 3.01, "rev-vdW-DF2": 2.5, "HSE06+D3(BJ)": 1.8}, "in_r²SCAN+rVV10": {"each_atom's_nearest_in_the_slab_ang": ["Se 2.35, Se 2.35, Se 2.35"], "heights_over_the_clean_slab's_highest_atom_but_H_ang": [1.21], "largest_move_of_a_slab_atom_but_H_ang": 0.28, "bader_charge_e": 0.5, "atoms'_Hirshfeld_moments_muB": [1.8], "moment_of_the_cell_muB": 3.0, "work_function_eV": 4.83}}, "free_atom's_unpaired_electrons": {"r²SCAN+rVV10": 5.0, "PBEsol": 5.0, "rev-vdW-DF2": 5.0, "HSE06+D3(BJ)": 5.0}, "bulk_metal_cohesive_energy_eV": {"r²SCAN+rVV10": 7.96, "PBEsol": 8.79, "rev-vdW-DF2": 8.08}, "clean_slab_in_r²SCAN+rVV10": {"band_edges_from_the_vacuum_on_a_3x3_mesh_through_Gamma_eV": [-5.95, -4.36]}, "other_runs": "Those of the lone adatom, the clean slab and the other references are in this pair's record of two atoms, and each smaller cluster's in its own.", "notes_on_the_results": {"doubts": ["With 4 Re, a heaped structure that was about 0.9 eV lower on the rough settings didn't keep that form as it was relaxed further. So the heaped one that is left lies high, and the energies that would rest on it are left out.", "With 1, 2, 3, 4, 5 and 6 Re a reacted structure lies lower in r²SCAN+rVV10, so the intact ones that the energies use are only metastable.", "The program questioned the state or energy of the flat cluster in HSE06+D3(BJ) (dispersion_reference_change)."]}, "run_times": ["relaxations with a learned potential, and not DFT, 5 runs (54 atoms): 1 to 21 s each on one shared H100.", "search for a cluster's structures on the learned potential PET-MAD-S v1.6.0 (54 atoms): 512 s on 8 vCPUs (AMD EPYC).", "search for a cluster's structures on the learned potential PET-OMat-S v1.0.0 (54 atoms): 226 s on 8 vCPUs (Intel Xeon).", "r²SCAN+rVV10 points of a first look at a cluster, in the DFT code, 16 runs (54 atoms): 18 to 36 s each on one H100.", "r²SCAN+rVV10 points of a first look at a cluster (first steps chosen on PET-OMat-S v1.0.0, corrected to them), in the DFT code, 6 runs (54 atoms): 23 to 38 s each on one H100.", "r²SCAN+rVV10 points of a first look at a cluster (first steps chosen on PET-MAD-S v1.6.0, corrected to them), in the DFT code, 6 runs (54 atoms): 26 to 39 s each on one H100.", "r²SCAN+rVV10 points that relax a cluster, in the DFT code, 4 runs (54 atoms): 15 to 24 s each on one H100.", "r²SCAN+rVV10 points that relax a cluster (first steps chosen on PET-MAD-S v1.6.0, corrected to them), in the DFT code (54 atoms): 27 s on one H100.", "r²SCAN+rVV10 points that relax a cluster (first steps chosen on PET-OMat-S v1.0.0, corrected to them), in the DFT code (54 atoms): 31 s on one H100.", "r²SCAN+rVV10 points that relax a cluster, with the search for lower states, in the DFT code, 2 runs (54 atoms): 46 to 161 s each on one H100.", "r²SCAN+rVV10 points that relax a cluster, with the search for lower states (first steps chosen on PET-OMat-S v1.0.0, corrected to them), in the DFT code (54 atoms): 46 s on one H100.", "PBEsol points that relax a cluster, with the search for lower states, in the DFT code, 2 runs (54 atoms): 21 to 33 s each on one H100.", "rev-vdW-DF2 points that relax a cluster, with the search for lower states, in the DFT code, 2 runs (54 atoms): 23 to 31 s each on one H100.", "HSE06+D3(BJ) single point of a cluster on its slab, with the search for lower states, in the DFT code, 2 runs (54 atoms): 146 to 189 s each on one H100.", "r²SCAN+rVV10 single points of a cluster lifted off its slab, with the search for lower states, in the DFT code, 2 runs (6 atoms): 21 to 37 s each on one H100."]}